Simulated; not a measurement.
{"formula": "Tl2AsF5", "space_group": "Cmcm", "property": "orbital make-up of the electronic states", "method": {"name": "r²SCAN+rVV10, with Löwdin's projections of the states", "program": "our DFT code", "known_error": "In our tests on 61 crystals, our DFT code and VASP agreed within 0.05 eV on a centre and 1 point on a share nine times in ten, but another choice of orbitals often changes a share by 10 to 60% of itself, and typically moves a centre by 0.1 eV, or by 0.3 for an early metal's d and 0.7 for a metal's p."}, "notes": ["Our DFT code projects the states on free atoms' orbitals, made orthogonal by Löwdin's method, and our own script averages over energy, so counts and shares are approximate.", "A shell's centre is the mean energy of the middle 80% of its filled states, over all its element's atoms, and its marks are the means around their 10% and 90% points. Its count includes its share of the bonds, so a formally empty shell has one too.", "What a shell has below the lowest energy that is counted, as in the 2s bands of N, O and F, is left out, so its count can be short.", "Energies are from the valence-band top, and states are counted down to −12 eV, or −17 for Tl 6s and As 4s. A shell may have gaps between its marks, so its centre is a mean and needn't be a level. Weight in a distant band can pull a mark far out, and the centre too.", "The shares of the highest filled and the lowest empty state are means over any states that are degenerate with them. Those within 0.3 eV can differ, since a flatter band nearby can outweigh that state.", "The rest of the states lies in shells that aren't named, such as most elements' outer s, or in no orbital, as between the atoms.", "These states are calculated without spin–orbit coupling, which would split Tl 6p.", "The remaining notes are on the crystal's structure and ground state.", "Without spin–orbit coupling, the gap in r²SCAN+rVV10 of a halide of Tl or Pb is typically about 10% too narrow.", "With spin–orbit coupling a gap in r²SCAN+rVV10 is usually too narrow, so it needn't be nearer the real one than the gap without."], "caution": "The crystal's structure or ground state is in some doubt; see the notes after the results.", "values": {"filled_shells": {"Tl 6s": {"electrons_per_atom": 1.9, "centre_eV": -2.38, "lower_mark_eV": -5.2, "upper_mark_eV": -0.8}, "Tl 6p": {"electrons_per_atom": 0.5, "centre_eV": -3.82, "lower_mark_eV": -5.7, "upper_mark_eV": -1.4}, "As 4s": {"electrons_per_atom": 1.6, "centre_eV": -7.22, "lower_mark_eV": -10.3, "upper_mark_eV": -0.3}, "As 4p": {"electrons_per_atom": 1.4, "centre_eV": -4.77, "lower_mark_eV": -6.1, "upper_mark_eV": -0.4}, "F 2p": {"electrons_per_atom": 5.6, "centre_eV": -3.69, "lower_mark_eV": -6.1, "upper_mark_eV": -1.9}}, "shares_within_0.3_eV_of_the_valence_band_top_percent": {"F 2p": 51, "As 4s": 19, "Tl 6s": 15, "As 4p": 12, "Tl 6p": 2, "the rest": 1}, "shares_within_0.3_eV_of_the_conduction_band_bottom_percent": {"Tl 6p": 66, "As 4p": 15, "F 2p": 7, "the rest": 11}, "shares_of_the_highest_filled_state_percent": {"F 2p": 49, "As 4s": 22, "As 4p": 13, "Tl 6s": 13, "Tl 6p": 2, "the rest": 1}, "shares_of_the_lowest_empty_state_percent": {"Tl 6p": 67, "As 4p": 14, "F 2p": 7, "the rest": 12}}, "structure": {"cell": {"a": 6.169, "b": 13.288, "c": 6.637}, "sites": [["Tl", "4c", 0, 0.0522, 0.25], ["Tl", "4c", 0, 0.741, 0.25], ["As", "4c", 0, 0.4043, 0.25], ["F", "4c", 0, 0.2696, 0.25], ["F", "16h", 0.2264, 0.3839, 0.0449]], "relaxed_in": "r²SCAN+rVV10", "starting_structure": "a guess, made by putting other elements into another crystal's structure, and relaxing or resizing it with learned potentials"}, "ground_state": {"method": "r²SCAN+rVV10", "program": "our DFT code", "energy_above_hull_meV_per_atom": 0, "magnetic_order": "none"}, "notes_on_the_results": {"notes": ["The remaining notes are on the crystal's structure and ground state.", "Learned potentials relaxed some other structures of this formula and put them higher, and DFT didn't calculate them, so one may still be lower."]}, "run_times": {"this_property": ["Our DFT code, r²SCAN+rVV10 single point with density of states (16 atoms, 100 k-points, 900-point k-mesh for the density of states): 31 s on 16 vCPUs (Intel Xeon)."]}}